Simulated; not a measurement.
{"title": "N dissolved in TaB₂, between its sites and at its vacancies", "series": ["Light impurities in TaB₂, at B vacancies", "Light impurities in TaB₂, at Ta vacancies", "Light impurities in TaB₂, between the sites", "N in conducting borides, oxides and phosphides, at vacancies", "N in conducting borides, oxides and phosphides, between the sites"], "method": "Plane-wave PAW DFT in VASP 6.6.1, in a neutral periodic cell of the ideal crystal, of fixed size, with no spin–orbit coupling. The supercells have no spin, though PBEsol tested the guest's main structures for a moment. The learned potentials PET-OMat-S 1.0 and PET-MAD-S 1.6 proposed structures and shaped the optimiser's steps, and give none of the values. r²SCAN relaxed them with quicker settings: a coarse 2×2×2 k-mesh, a smearing of 0.2 eV, a cutoff of 400 eV, and softer PAW datasets, some with fewer semicore shells. Those also gave the guest's force constants, by central differences with the host held still. Its final energies are single points at 500 eV, with the recommended or harder datasets, on a 5×5×5 mesh in the coarse mesh's density (Harris's energy), extrapolated from a smearing of 0.1 eV to none. For those each structure was given any symmetry that it had within 0.1 Å, and stretched to those datasets' lattice, which was relaxed at 800 eV. r²SCAN+rVV10, PBEsol and RPBE gave single points at those structures on the coarse mesh, stretched to each one's own lattice (for r²SCAN+rVV10 only to first order, by the pressure), and take r²SCAN's correction for the mesh and its force constants. Each relaxed its own gases and elements.", "search": "Each potential relaxed the guest from starts all over the crystal and within 2.8 Å of each vacancy, and shook the lowest forms. Forms with a neighbour of another element in the vacancy, and the guest at that neighbour's site, were also sought. r²SCAN screened the unlike low ones by single points, and relaxed the likeliest. A lower form can be missed, and the guest meets no other defect or guest. Twenty random cases were searched again, harder and from another seed but with the same potentials. They gave no lower interstitial, and one trap that was 0.04 eV lower. ", "definitions": "A solution energy is that of putting one guest atom in the crystal, in the lowest form found, and is positive where that costs energy. It's static unless it has the zero-point energies, of the guest and the gas alone. At a vacancy the guest may take the empty site or lie beside it, and the removed atom joins its own pure element (α-rhombohedral B; body-centred cubic Ta), so those energies are lower in a crystal that is poor in that element, and the sites are not for one equilibrium. A binding energy is that gained when an interstitial guest meets a vacancy that is already there. A solubility is the guests per host atom in equilibrium with 1 bar of each named gas, for an ideal gas and guests that don't meet. Above about −2 it only says how far the guest's activity must fall for the solution to be dilute, and any compound that the guest forms with the host would cap it. Values at a temperature count the guest's own harmonic vibrations and its equivalent places, but not the host's vibrations, expansion, melting or changes of phase, which can be worth a decade or two. A relaxation volume is the defect's swelling of the crystal at a fixed shape: the rise in the cell's pressure times its volume, over the bulk modulus for an even scaling of the perfect crystal. A free crystal's can differ much where the crystal is anisotropic or its atoms shift under pressure, and a small one even in sign. The strain energy is roughly what the even swelling would release, and hasn't been taken off.", "known_errors": "We found no sound measurement for this sort of guest and host, so these values are unchecked. In tests, a still finer mesh moved solution and binding energies by up to 0.07 eV (6%) in eight cases, harder datasets at 600 eV by up to 0.04 eV (1%) in six, and a self-consistent density moved five solution energies by up to 0.03 eV (1%). Seventeen metals' vacancies were within 3% of a second program's. The fine mesh's own correction can be 0.6 eV (20 to 60%), so the other methods, which borrow it, aren't wholly independent. The cell's size wasn't tested. Relaxation volumes come from the coarse mesh, and were up to 12% off for five interstitials, and probably about 20% for copper's vacancy, though one doubtful test gave 50%.", "doubts": ["Some of these results are doubtful; see the notes after them."], "host": {"name": "TaB₂", "structure": "AlB₂ type", "space_group": "P6/mmm (191)", "r²SCAN lattice constants, Å": [3.094, 3.093, 3.309], "r²SCAN bulk modulus, under a uniform stretch with no relaxation, GPa": 317, "supercell": "192 sites, about 12 Å or more from their images", "formation energy, eV per atom": {"r²SCAN": -0.67, "r²SCAN+rVV10": -0.68, "PBEsol": -0.71, "RPBE": -0.63}, "r²SCAN mean Bader charges, e": {"Ta": 1.48, "B": -0.74}}, "forms": {"as an interstitial": {"solution energy, eV": {"from N₂ gas": {"static": {"r²SCAN": 3.64, "r²SCAN+rVV10": 3.57, "PBEsol": 3.74, "RPBE": 3.9}, "with zero-point energies": {"r²SCAN": 3.71, "r²SCAN+rVV10": 3.64, "PBEsol": 3.81, "RPBE": 3.97}}, "from NH₃, leaving H₂": {"static": {"r²SCAN": 4.64, "r²SCAN+rVV10": 4.57, "PBEsol": 4.97, "RPBE": 4.72}, "with zero-point energies": {"r²SCAN": 4.26, "r²SCAN+rVV10": 4.19, "PBEsol": 4.6, "RPBE": 4.36}}}, "agreement": "r²SCAN, r²SCAN+rVV10, PBEsol and RPBE put the static solution energy from N₂ gas from 3.57 to 3.90 eV, a spread of 9% of r²SCAN's value.", "log₁₀ of the solubility in this form": {"under N₂": {"100 °C": {"r²SCAN": -54.2, "r²SCAN+rVV10": -53.2, "PBEsol": -55.5, "RPBE": -57.7}, "400 °C": {"r²SCAN": -32.1, "r²SCAN+rVV10": -31.5, "PBEsol": -32.8, "RPBE": -34.0}, "800 °C": {"r²SCAN": -21.8, "r²SCAN+rVV10": -21.4, "PBEsol": -22.2, "RPBE": -23.0}}, "under NH₃ and H₂": {"100 °C": {"r²SCAN": -57.4, "r²SCAN+rVV10": -56.5, "PBEsol": -62.0, "RPBE": -58.7}, "400 °C": {"r²SCAN": -31.3, "r²SCAN+rVV10": -30.8, "PBEsol": -33.9, "RPBE": -32.0}, "800 °C": {"r²SCAN": -19.0, "r²SCAN+rVV10": -18.7, "PBEsol": -20.6, "RPBE": -19.5}}}, "r²SCAN's lowest form": {"form": "The guest lies 1.06 Å from the nearest site, which is one of B.", "guest's nearest atoms' distances, Å": {"B": [1.41, 1.41]}, "guest's Bader charge, e": -2.13, "guest's Bader volume, Å³": 9.1, "quanta of the guest's vibrations, meV": [74, 90, 132], "relaxation volume, Å³": 13.5, "strain energy of the fixed cell, eV": 0.1, "atoms around the guest (x y z from it, Å)": "B 0.00 1.24 0.68; B 0.00 -1.24 0.68; Ta -1.61 0.00 -1.28; Ta 1.61 0.00 -1.28; B -1.56 -1.90 0.61; B 1.56 1.90 0.61; B 1.56 -1.90 0.61; B -1.56 1.90 0.61; Ta -1.59 0.00 2.36; Ta 1.59 0.00 2.36; B 0.00 0.91 -2.76; B 0.00 -0.91 -2.76; Ta 0.00 -2.74 -1.15; Ta 0.00 2.74 -1.15; B -3.03 0.89 0.57; B -3.03 -0.89 0.57; B 3.03 0.89 0.57; B 3.03 -0.89 0.57"}}, "at the B vacancy": {"lone vacancy's formation energy, eV": {"r²SCAN": -0.62, "r²SCAN+rVV10": -0.57, "PBEsol": -0.35, "RPBE": -0.53}, "solution energy, with the making of the vacancy, eV": {"from N₂ gas": {"static": {"r²SCAN": 2.73, "r²SCAN+rVV10": 2.68, "PBEsol": 2.92, "RPBE": 3.07}, "with zero-point energies": {"r²SCAN": 2.8, "r²SCAN+rVV10": 2.74, "PBEsol": 2.98, "RPBE": 3.13}}, "from NH₃, leaving H₂": {"static": {"r²SCAN": 3.73, "r²SCAN+rVV10": 3.67, "PBEsol": 4.15, "RPBE": 3.89}, "with zero-point energies": {"r²SCAN": 3.35, "r²SCAN+rVV10": 3.29, "PBEsol": 3.78, "RPBE": 3.52}}}, "binding energy, eV": {"static": {"r²SCAN": 0.29, "r²SCAN+rVV10": 0.32, "PBEsol": 0.47, "RPBE": 0.3}, "with zero-point energies": {"r²SCAN": 0.3, "r²SCAN+rVV10": 0.33, "PBEsol": 0.47, "RPBE": 0.31}}, "agreement": "r²SCAN, r²SCAN+rVV10, PBEsol and RPBE put the static binding energy from 0.29 to 0.47 eV, a spread of 62% of r²SCAN's value.", "log₁₀ of the vacancies per host atom that would trap half of the guests": {"100 °C": {"r²SCAN": -4.5, "r²SCAN+rVV10": -4.9, "PBEsol": -6.9, "RPBE": -4.6}, "400 °C": {"r²SCAN": -2.8, "r²SCAN+rVV10": -2.9, "PBEsol": -4.1, "RPBE": -2.8}, "800 °C": {"r²SCAN": -1.9, "r²SCAN+rVV10": -2.1, "PBEsol": -2.8, "RPBE": -2.0}}, "in r²SCAN": {"form": "The guest lies 1.05 Å from the nearest site, which is one of B. Site with no atom of its own within 0.7 Å: B (1.8 Å from the guest).", "guest's nearest atoms' distances, Å": {"B": [1.4]}, "guest's Bader charge, e": -1.81, "guest's Bader volume, Å³": 9.0, "quanta of the guest's vibrations, meV": [63, 94, 120], "relaxation volume, Å³": 8.8, "strain energy of the fixed cell, eV": 0.04, "atoms around the guest (x y z from it, Å)": "B 0.00 -0.40 -1.35; Ta 1.68 0.73 0.77; Ta -1.68 0.73 0.77; Ta 0.00 -2.00 0.54; B 1.62 -1.27 -1.21; B -1.62 -1.27 -1.21; B 0.00 -0.26 2.43; B 0.00 1.52 2.31; B 1.53 -1.16 2.30; B -1.53 -1.16 2.30; B -1.56 2.38 -1.00; B 1.56 2.38 -1.00; Ta 1.57 0.57 -2.73; Ta -1.57 0.57 -2.73; B -3.08 -0.30 -1.03; B 3.08 -0.30 -1.03; Ta 0.00 3.30 0.63"}}, "at the Ta vacancy": {"lone vacancy's formation energy, eV": {"r²SCAN": 0.06, "r²SCAN+rVV10": 0.21, "PBEsol": 0.67, "RPBE": 0.1}, "solution energy, with the making of the vacancy, eV": {"from N₂ gas": {"static": {"r²SCAN": 3.47, "r²SCAN+rVV10": 3.48, "PBEsol": 3.66, "RPBE": 3.7}, "with zero-point energies": {"r²SCAN": 3.52, "r²SCAN+rVV10": 3.52, "PBEsol": 3.71, "RPBE": 3.74}}, "from NH₃, leaving H₂": {"static": {"r²SCAN": 4.47, "r²SCAN+rVV10": 4.47, "PBEsol": 4.89, "RPBE": 4.52}, "with zero-point energies": {"r²SCAN": 4.07, "r²SCAN+rVV10": 4.08, "PBEsol": 4.5, "RPBE": 4.13}}}, "binding energy, eV": {"static": {"r²SCAN": 0.23, "r²SCAN+rVV10": 0.3, "PBEsol": 0.74, "RPBE": 0.3}, "with zero-point energies": {"r²SCAN": 0.25, "r²SCAN+rVV10": 0.33, "PBEsol": 0.77, "RPBE": 0.33}}, "agreement": "r²SCAN, r²SCAN+rVV10, PBEsol and RPBE put the static binding energy from 0.23 to 0.74 eV, a spread of 222% of r²SCAN's value.", "log₁₀ of the vacancies per host atom that would trap half of the guests": {"100 °C": {"r²SCAN": -4.0, "r²SCAN+rVV10": -5.0, "PBEsol": -11.0, "RPBE": -5.0}, "400 °C": {"r²SCAN": -2.5, "r²SCAN+rVV10": -3.1, "PBEsol": -6.4, "RPBE": -3.1}, "800 °C": {"r²SCAN": -1.9, "r²SCAN+rVV10": -2.2, "PBEsol": -4.3, "RPBE": -2.2}}, "in r²SCAN": {"form": "The guest lies 1.37 Å from the nearest site, which is one of Ta. Site with no atom of its own within 0.7 Å: Ta (1.4 Å from the guest).", "guest's nearest atoms' distances, Å": {"B": [1.46, 1.46]}, "guest's Bader charge, e": -1.97, "guest's Bader volume, Å³": 10.3, "quanta of the guest's vibrations, meV": [55, 65, 119], "relaxation volume, Å³": 1.4, "strain energy of the fixed cell, eV": 0.0, "atoms around the guest (x y z from it, Å)": "B -0.19 -0.11 -1.44; B -0.19 -0.11 1.44; Ta -0.35 -2.11 0.00; Ta -2.00 0.75 0.00; B 1.27 -1.15 -1.74; B -0.36 1.67 -1.74; B 1.27 -1.15 1.74; B -0.36 1.67 1.74; B -1.91 -1.10 -1.67; B -1.91 -1.10 1.67; B 2.71 -0.21 -1.61; B 1.18 2.45 -1.61; B 2.71 -0.21 1.61; B 1.18 2.45 1.61; Ta 2.74 -2.00 0.00; Ta -0.37 3.37 0.00; B 2.69 1.55 -1.61; B 2.69 1.55 1.61"}}}, "notes_on_the_results": {"doubts": ["In r²SCAN, vacancies of all its elements, in the crystal's own proportions, cost only -1.06 eV each. So the real crystal is probably full of them, and the ideal one may describe it poorly."]}, "run_times": ["a perfect crystal, relaxed in r²SCAN in VASP, 4 runs (1 to 12 atoms): 60 to 417 s each on 32 vCPUs (AMD EPYC, Intel Xeon).", "a perfect crystal, relaxed in PBEsol in VASP, 3 runs (1 to 12 atoms): 65 to 209 s each on 32 vCPUs (AMD EPYC, Intel Xeon).", "a perfect crystal, relaxed in RPBE in VASP, 3 runs (1 to 12 atoms): 53 to 324 s each on 32 vCPUs (AMD EPYC).", "a perfect crystal, relaxed in r²SCAN+rVV10 in VASP, 3 runs (1 to 12 atoms): 73 to 400 s each on 32 vCPUs (AMD EPYC, Intel Xeon).", "a reference gas, relaxed in r²SCAN in VASP, with its vibrations, 3 runs (2 to 4 atoms): 197 to 542 s each on 16 vCPUs (AMD EPYC).", "a reference gas, relaxed in PBEsol in VASP, with its vibrations, 3 runs (2 to 4 atoms): 131 to 211 s each on 16 vCPUs (AMD EPYC).", "a reference gas, relaxed in RPBE in VASP, with its vibrations, 3 runs (2 to 4 atoms): 90 to 210 s each on 16 vCPUs (AMD EPYC).", "a reference gas, relaxed in r²SCAN+rVV10 in VASP, with its vibrations, 3 runs (2 to 4 atoms): 550 to 1,448 s each on 16 vCPUs (AMD EPYC).", "single points in r²SCAN and r²SCAN+rVV10 in VASP, with Bader charges by critic2, and r²SCAN's levels on the fine mesh, 8 runs (191 to 193 atoms): 3,043 to 7,555 s each on 32 vCPUs (AMD EPYC, Intel Xeon).", "a PBEsol single point in VASP, on the coarse mesh, 8 runs (191 to 193 atoms): 778 to 1,493 s each on 16 vCPUs (AMD EPYC, Intel Xeon).", "a RPBE single point in VASP, on the coarse mesh, 8 runs (191 to 193 atoms): 998 to 1,730 s each on 16 vCPUs (AMD EPYC, Intel Xeon).", "a search for forms and paths with the learned potential PET-OMat-S 1.0, which only proposes structures (193 atoms): 2,741 s on 8 vCPUs (Intel Xeon).", "a search for forms and paths with the learned potential PET-MAD-S 1.6, which only proposes structures (193 atoms): 2,988 s on 8 vCPUs (Intel Xeon).", "the choice of the next runs, with any further paths from the learned potential PET-OMat-S 1.0, 11 runs: 2 to 425 s each on 4 vCPUs (AMD EPYC, Intel Xeon).", "a r²SCAN single point in VASP, to screen a proposed structure, 34 runs (192 to 193 atoms): 673 to 2,306 s each on 16 vCPUs (AMD EPYC, Intel Xeon).", "a r²SCAN relaxation in VASP, with the guest's force constants, 11 runs (192 to 193 atoms): 2,299 to 5,343 s each on 32 vCPUs (AMD EPYC, Intel Xeon).", "a r²SCAN search for a saddle in VASP, with the guest's force constants and a descent to its ends, 4 runs (193 atoms): 2,794 to 7,351 s each on 32 vCPUs (AMD EPYC).", "a r²SCAN search for a saddle in VASP, from an elastic band, with the guest's force constants and a descent to its ends, 2 runs (193 atoms): 8,086 to 27,161 s each on 32 vCPUs (AMD EPYC).", "PBEsol single points in VASP, with and without spin, 4 runs (192 to 193 atoms): 2,117 to 2,904 s each on 16 vCPUs (AMD EPYC, Intel Xeon).", "a search for single sites' forms with the learned potential PET-MAD-S 1.6, which only proposes structures, 2 runs (191 atoms): 774 to 860 s each on 4 vCPUs (AMD EPYC).", "a search for single sites' forms with the learned potential PET-OMat-S 1.0, which only proposes structures, 2 runs (191 atoms): 615 to 716 s each on 4 vCPUs (AMD EPYC).", "a r²SCAN relaxation in VASP, 2 runs (191 atoms): 984 to 1,693 s each on 32 vCPUs (AMD EPYC, Intel Xeon).", "a search for the guest's forms at a vacancy with the learned potential PET-OMat-S 1.0, which only proposes structures, 4 runs (192 atoms): 188 to 467 s each on 8 vCPUs (AMD EPYC, Intel Xeon).", "a search for the guest's forms at a vacancy with the learned potential PET-MAD-S 1.6, which only proposes structures, 2 runs (192 atoms): 403 to 577 s each on 8 vCPUs (AMD EPYC, Intel Xeon)."]}